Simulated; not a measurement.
{"material": "I4/mcm W₂B(101) on P-3m1 GeSb₄Te₇(0001)", "family": "metals on semiconductors and insulators", "design": {"substrate": "GeSb4Te7", "film": "W2B", "fit": 1}, "method": "Our DFT code. r²SCAN+rVV10 with PAW at 480 eV and a dipole correction, on two stoichiometric slabs that meet at one interface, in vacuum. A metal's slab is about 12 Å thick, and another's about 18 to 22 Å, or less in the densest crystals. The learned potential PET-MAD, with D3, thins the strained film, relaxes each slab's far face, and searches the placings of a few stored endings. It moves a magnetic metal, and some other magnets, only as a whole, and those thin as a usual metal does. For up to three pairs of endings, DFT then relaxes up to 6 Å on each side of the interface, with the rest of the film rigid, and the same atoms of each slab alone. The values are those of the pair with the highest work of separation less the cost of its two cuts, which is the potential's less what the bare slabs gain in DFT. Band edges are the unstrained bulk crystals' in HSE06, plus spin–orbit shifts from r²SCAN in VASP where an element is as heavy as Cu (in a magnet, only with Se, Br, Te or I). They are lined up by the atoms' potentials in each slab's middle, and followed to the interface along any field there. Where a metal's carriers enter r²SCAN's own bands, they are read just behind the relaxed atoms. The crystals were relaxed once beforehand in VASP's r²SCAN+rVV10, and PET-MAD ranked their faces.", "check_against_measurements": {"summary": "The barriers were compared with published measurements on 249 pairs, whatever face was measured and with a pair's two barriers related by its measured gap, and were 0.45 eV off for electrons and 0.53 for holes (root mean square), with the largest misses on wide gaps. Their differences between two substrates under one metal beat predicting none, though for electrons only narrowly without the gaps of over 5 eV, but those between two metals on one substrate didn't: they were 0.44 eV off against 0.38, though 70% of those measured at 0.2 eV or more had the right sign. The works were compared with those of 62 pairs, mostly from liquid drops on ceramics or glass and then raised by 28% (the median by which the solid metals' calculated surface energies exceed their liquids' measured surface tensions), and were 0.76 J/m² too high on average, most of all on nitrides, SiC and diamond, and their differences were worse than predicting none (1.04 against 0.54 J/m²). The dipole is unchecked. Where two metals' barriers were calculated to differ by 0.65 eV or more, the measured difference was typically a third of that, so a ranking of metals is the calculation's, and may not hold in real contacts. The 25 electron barriers that were calculated at 0.6 eV or less, with 1.5 eV or more for holes, were 0.5 eV too low on average. About a fifth of the library was added after this comparison: most of its magnets, ordered alloys and semimetals, every crystal of over 24 atoms, and those with Pr, Nd or a noble gas. Eleven electron barriers with those metals, seven of them Cr's, were then 0.77 eV off, or 0.43 without Cr on BN, which was 2.2 eV too low. Three more were stopped unfinished.", "properties": {"electron barrier": {"bar": "missed, with an error in a change of substrate of 0.63 eV, against a bar of 0.40 and 1.31 for predicting no change", "least_change_taken_as_resolved": "0.65 eV"}, "hole barrier": {"bar": "missed, with an error in a change of substrate of 0.80 eV, against a bar of 0.40 and 1.71 for predicting no change", "least_change_taken_as_resolved": "0.8 eV"}}, "failed": {"a barrier's change between two metals on one substrate": "an error of 0.44 eV, against a bar of 0.40 and 0.38 for predicting no change", "work of separation": "an error in a change of 1.04 J/m², against a bar of 0.45 and 0.54 for predicting no change"}}, "known_limit": "Against measurements of liquid metals on crystals with a gap, this method's works of separation did worse than predicting no change. They are those of ideal, clean faces, and can be many times the measured ones, above all on diamond, SiC and nitrides.", "no_result": "The band edges of bulk GeSb₄Te₇ couldn't be calculated, so no DFT was run on the interface. The electrons did not reach self-consistency.", "run_times": ["r²SCAN+rVV10 potentials and edges of a bulk crystal in our DFT code (12 atoms): 17 s on 16 vCPUs (AMD EPYC).", "HSE06 band edges of a bulk crystal in our DFT code (12 atoms): 36 s on 16 vCPUs (AMD EPYC).", "a step, with no result: 393 s on 16 vCPUs (AMD EPYC).", "structure search with the learned potential PET-MAD and D3 (222 atoms): 731 s on 16 vCPUs (AMD EPYC)."]}